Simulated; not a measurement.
{"material": "amorphous As₂₅Se₆₅.₂Te₉.₈", "family": "chalcogenide glasses", "design": {"Ge": 0, "As": 25, "Sb": 0, "Si": 0, "Ga": 0, "chalcogens": {"Se": 87, "Te": 13}}, "nominal_atomic_percent": {"As": 25, "Se": 65.25, "Te": 9.75}, "method": "One small cell of this glass, which a learned potential quenched from the melt. r²SCAN-D3 in the DFT code relaxed the atoms without spin, in a cell whose volume the potential had set, and HSE06 was run on the result. A gap lies between a cell's highest filled and lowest empty levels at Γ. The gap without tail states leaves about four orbitals per hundred atoms out of each band. The formation energy is from the elements' crystals, with no correction. The quench is many orders of magnitude faster than any real melt's, and the glass has no hydrogen or pores, so a deposited film may be denser or lighter. This composition may crystallise or unmix when it is really melted. In tests r²SCAN-D3 lowered the potential's resting cells by 20 to 75 meV/atom, so the potential's structures are approximate.", "check_against_measurements": "None of these values has been checked against measurements.", "atoms_in_the_cell": {"As": 20, "Se": 52, "Te": 8}, "shows_crystalline_order": false, "formation_energy_ev_per_atom": 0.024, "r2scan_gap_ev": 0.603, "r2scan_gap_without_tail_states_ev": 1.515, "hse06_gap_ev": 0.838, "hse06_gap_without_tail_states_ev": 2.037, "relaxation": {"converged": true, "steps": 55, "energy_change_ev": -4.297, "largest_force_left_ev_per_angstrom": 0.064}, "structure_from_the_learned_potential": {"cubic_cell_side_angstrom": 13.553, "positions_angstrom": {"As": [[10.86, 3.014, 8.342], [0.956, 2.783, 5.32], [4.909, 9.728, 3.638], [9.657, 0.939, 11.065], [2.89, 13.409, 10.596], [6.865, 6.716, 3.87], [11.3, 10.259, 7.241], [5.277, 3.078, 13.311], [6.732, 10.676, 0.68], [11.45, 3.362, 2.006], [5.453, 13.311, 4.048], [1.047, 3.724, 0.722], [4.628, 4.028, 3.32], [13.066, 4.869, 5.89], [2.215, 9.142, 8.157], [6.804, 12.768, 7.192], [1.439, 10.432, 11.598], [13.144, 9.174, 0.769], [0.118, 11.729, 3.531], [9.296, 7.76, 6.364]], "Se": [[7.513, 1.49, 6.738], [12.4, 4.524, 0.131], [1.327, 5.567, 2.65], [9.538, 4.378, 5.193], [1.355, 6.351, 6.44], [11.258, 6.771, 11.566], [1.201, 8.088, 11.056], [1.835, 1.943, 11.239], [9.656, 6.357, 13.244], [2.047, 4.797, 12.31], [4.729, 1.139, 9.615], [3.561, 5.898, 2.12], [12.659, 4.637, 8.226], [1.618, 13.138, 8.561], [4.41, 13.206, 0.003], [1.919, 9.963, 5.9], [1.95, 11.83, 1.952], [11.926, 9.186, 9.324], [5.016, 11.113, 12.558], [12.919, 0.305, 2.633], [6.353, 13.02, 9.575], [7.31, 5.077, 5.672], [13.037, 1.124, 6.274], [4.6, 13.049, 6.279], [9.246, 4.639, 9.167], [11.624, 8.065, 5.959], [2.151, 7.082, 12.987], [10.961, 12.799, 8.154], [11.975, 10.323, 2.539], [11.645, 2.145, 10.468], [0.779, 1.335, 13.208], [7.709, 7.549, 12.557], [8.928, 9.957, 7.292], [6.187, 6.945, 8.736], [7.395, 1.22, 4.393], [1.394, 7.969, 4.727], [1.974, 9.586, 1.247], [9.444, 2.412, 1.007], [6.439, 3.879, 1.716], [6.37, 0.91, 13.25], [5.689, 8.686, 1.571], [6.731, 4.376, 11.871], [8.449, 9.758, 12.763], [8.711, 8.267, 4.046], [10.192, 12.249, 10.278], [0.711, 11.009, 9.194], [5.377, 7.982, 5.26], [10.084, 7.798, 9.799], [12.854, 10.839, 12.604], [4.291, 10.301, 8.535], [6.775, 11.231, 4.022], [2.327, 2.47, 7.256]], "Te": [[4.362, 3.964, 6.799], [5.492, 8.887, 10.293], [7.279, 3.102, 9.705], [4.022, 5.653, 8.953], [10.24, 5.497, 3.004], [3.206, 1.928, 2.845], [10.448, 0.335, 13.517], [11.254, 0.824, 4.486]]}}, "structure_relaxed_by_dft": {"cubic_cell_side_angstrom": 13.553, "positions_angstrom": {"As": [[11.154, 2.875, 8.302], [1.474, 2.742, 5.871], [4.556, 9.578, 3.823], [9.678, 1.692, 11.665], [2.712, 12.609, 11.005], [7.032, 6.964, 3.425], [11.12, 10.547, 7.261], [5.365, 3.144, 12.722], [7.005, 10.85, 1.14], [11.997, 3.609, 2.318], [4.325, 13.059, 4.475], [1.307, 3.5, 0.135], [4.818, 4.595, 2.623], [13.343, 4.614, 5.883], [2.833, 8.756, 7.998], [6.464, 13.011, 7.4], [1.165, 9.361, 11.862], [12.702, 9.032, 1.168], [0.223, 11.776, 3.477], [9.086, 8.13, 6.117]], "Se": [[7.617, 1.343, 6.497], [12.543, 4.207, 0.062], [1.238, 6.1, 2.44], [10.008, 5.242, 5.096], [1.781, 5.964, 6.046], [10.335, 6.513, 10.643], [0.303, 7.195, 11.324], [0.739, 0.344, 11.471], [10.143, 6.514, 13.054], [1.647, 3.823, 11.315], [3.939, 0.896, 10.063], [3.378, 6.085, 1.427], [12.717, 4.756, 8.19], [1.472, 12.086, 8.987], [4.929, 13.27, 0.046], [2.118, 9.938, 6.19], [1.716, 11.632, 1.595], [11.084, 10.175, 9.671], [5.99, 11.432, 12.582], [13.224, 0.555, 3.161], [6.085, 13.496, 9.808], [7.726, 4.894, 4.629], [0.245, 0.959, 6.93], [4.148, 0.042, 6.803], [9.171, 4.325, 8.288], [11.463, 8.331, 6.339], [2.4, 6.004, 11.192], [9.347, 0.054, 8.622], [11.769, 10.741, 2.538], [11.646, 2.753, 10.659], [1.135, 1.089, 0.119], [8.092, 7.5, 13.436], [8.784, 10.456, 6.813], [6.872, 7.034, 8.671], [5.716, 1.306, 3.667], [1.424, 7.555, 4.336], [1.54, 9.295, 1.655], [9.863, 2.498, 1.929], [6.336, 4.716, 0.748], [6.718, 1.251, 13.364], [5.472, 9.062, 1.566], [6.663, 4.293, 11.045], [8.925, 9.723, 0.204], [8.888, 8.45, 3.693], [9.8, 13.017, 10.892], [0.855, 9.847, 9.424], [5.551, 7.816, 5.141], [9.435, 8.552, 10.031], [12.644, 10.273, 12.636], [4.665, 10.152, 8.689], [6.028, 11.346, 4.531], [2.542, 3.315, 7.944]], "Te": [[4.995, 3.332, 7.088], [5.751, 8.568, 10.351], [7.541, 2.532, 9.17], [4.622, 5.838, 8.253], [10.994, 5.975, 2.854], [3.773, 2.209, 2.228], [10.637, 0.701, 0.356], [11.865, 0.902, 5.29]]}}, "run_times": ["a learned potential's quench at 0.5 K/ps in LAMMPS, 4 melts to a run, 4 runs (400 atoms): 4,493 to 4,528 s each on 4 vCPUs (AMD EPYC).", "a learned potential's quench of 6 small cells in LAMMPS (80 atoms): 227 s on 4 vCPUs (AMD EPYC).", "r²SCAN-D3 relaxation, 6 runs (78 to 81 atoms): 218 to 901 s each on 16 vCPUs (AMD EPYC, Intel Xeon).", "r²SCAN-D3 single point, 6 runs (78 to 81 atoms): 10 to 23 s each on 16 vCPUs (AMD EPYC, Intel Xeon).", "HSE06 single point, 6 runs (78 to 81 atoms): 30 to 57 s each on 16 vCPUs (AMD EPYC, Intel Xeon)."]}